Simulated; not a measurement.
{"formula": "EuThPd2", "space_group": "P2_1/m", "property": "plasma frequency and Fermi velocity", "method": {"name": "r²SCAN", "program": "The DFT code and BoltzTraP2 26.3.1", "known_error": "In our tests on 28 metals, its plasma frequencies missed the measured ones by 13% in the median and were mostly too high, most of all in the magnets Fe and FeSn, at 1.7 and 2.6 times the measured."}, "notes": ["BoltzTraP2 interpolated the bands from 2886 irreducible k-points. The sums over the Fermi surface are at 300 K, without spin–orbit coupling. The plasma frequency is Drude's, unscreened. All electrons are taken to have one mean free path λ, which isn't calculated. Correlations that make electrons heavier are left out.", "These are the figures of the magnetic order that is given, and can change much with that order.", "The remaining notes are on the crystal's structure and ground state.", "r²SCAN puts Eu's filled 4f levels too high, which narrows the gap of a compound of divalent Eu or closes it, and its volume can be 5% too small.", "r²SCAN can choose the wrong magnetic order in a metal."], "caution": "The crystal's structure or ground state is in some doubt; see the notes after the results.", "values": {"plasma_frequency_eV": 2.95, "rms_fermi_velocity_1e5_m_per_s": 3.36, "resistivity_times_mean_free_path_1e-16_ohm_m2": 20.5, "lowest_plasma_frequency_eV": 2.45, "highest_plasma_frequency_eV": 3.36, "resistivity_times_mean_free_path_along_best_axis_1e-16_ohm_m2": 15.9, "resistivity_times_mean_free_path_along_worst_axis_1e-16_ohm_m2": 28.6}, "structure": {"cell": {"a": 5.844, "b": 4.607, "c": 7.903, "beta": 109.77}, "sites": [["Eu", "2e", 0.2331, 0.25, 0.4362], ["Th", "2e", 0.2213, 0.25, 0.9278], ["Pd", "2e", 0.6555, 0.25, 0.2617], ["Pd", "2e", 0.6875, 0.25, 0.821]], "relaxed_in": "r²SCAN", "starting_structure": "a guess, made by putting other elements into another crystal's structure, and relaxing or resizing it with learned potentials"}, "ground_state": {"method": "r²SCAN", "program": "dft", "energy_above_hull_meV_per_atom": 0, "magnetic_order": "antiferromagnetic", "kind_of_order_is_decided_in_this_method": false}, "notes_on_the_results": {"notes": ["The plasma frequency is 3.36 eV along b, 2.96 at 10° from a and 2.45 at 10° from the normal to the ab plane, with a root mean square of 2.95. On their own k-mesh, these sums have 0.74 states per eV and atom at the Fermi level.", "The resistivity times λ is 15.9 × 10⁻¹⁶ Ω m² along b, 20.6 at 17° from a and 28.6 at 17° from the normal to the ab plane, with a harmonic mean of 20.5.", "The remaining notes are on the crystal's structure and ground state.", "The magnetic order is undecided, since the lowest states are too close to rank with confidence.", "Spin–orbit coupling takes the ground state's density of states at the Fermi level from 0.77 to 0.95 per eV per atom. So large a change may come from a sharp peak, and is then unreliable."]}, "run_times": {"this_property": ["r²SCAN single point with band energies, 26 runs (16 atoms, 252 k-points, spin-polarised): from 54 s (bands at 289 k-points) to 2.8 min (bands at 160 k-points) on 16 vCPUs, summing to 45 min.", "BoltzTraP2, band interpolation and Boltzmann transport, 5 runs (16 atoms, 48 bands): from 5 s (60 irreducible k-points) to 66 s (2,886 irreducible k-points) on 4 vCPUs (AMD EPYC), summing to 1.8 min.", "Together these used 12 vCPU-hours."]}}